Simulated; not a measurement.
{"series": "On fluorides and fluorinated surfaces, a metal atom takes 2 NMe₃", "what_changes": "the surface", "about": "These values are gathered from the members' own records, and the series may have further members that aren't given here. A pair of members is compared in the methods that have both. The methods disagree on it if two put it in opposite orders, each by more than any stated margin, and it's otherwise too close to tell if one is within that margin. Signs are counted likewise. A percentage is null where the mean size is within the margin. Agreement between methods doesn't show that they're right.", "quantities": [{"quantity": "the energy to take up the last ligand, in eV", "methods_and_checks": ["A model of a step in thermal atomic layer etching. Materials and reagents are varied systematically, so this pair needn't be a known or workable etch. Each value is the energy of its equation's right side less the left, so a large positive one is a very unfavourable step. What isn't in square brackets is a gas. Each gas is the one written molecule, though some would condense or form dimers, as those of Al and Ga do strongly. Plane-wave PAW DFT, with no zero-point terms. Learned potentials proposed the structures, r²SCAN+rVV10 converged them, and any other method is a single point on those. RPBE has no dispersion term, so can put a state that dispersion binds, as it does a large adsorbed molecule, far too high. This sort of step hasn't been checked against measurements on surfaces. With two or more ligands on the atom, one search alone can miss a far lower form. "], "members": [{"member": "GaF₃(01-12) at its fivefold site", "note": "[Ga with 1 NMe₃] + NMe₃ → [Ga with 2 NMe₃]. With 2 NMe₃, the Ga atom has moved 4.8 Å from its site, and is already partly removed. In r²SCAN+rVV10 the last NMe₃'s uptake costs energy. Only forms that hold it on this Ga atom were counted, so that state may be a forced one, whose energy includes the cost of opening the site, or a lower form was missed. The bonds that tie the atom to the surface fall from 5 to 2. NMe₃ is trimethylamine. By a learned potential, the surface with 2 NMe₃ on its Ga atom is metastable by about 2.6 eV.", "r²SCAN+rVV10": 0.69, "HSE06-D3(BJ)": 0.51, "rev-vdW-DF2": 0.28, "RPBE": 0.04, "ωB97M-V": 0.61}, {"member": "InF₃(01-12)", "note": "[In with 1 NMe₃] + NMe₃ → [In with 2 NMe₃]. With 1 NMe₃, 1 of the surface's own F has gone to a new site, and that state's energy includes this, on which the methods can differ much. With 2 NMe₃, the In atom has moved 4.3 Å from its site, and is already partly removed. NMe₃ is trimethylamine. By a learned potential, the surface with 2 NMe₃ on its In atom is metastable by about 1.5 eV.", "r²SCAN+rVV10": 0.2, "HSE06-D3(BJ)": 0.45, "rev-vdW-DF2": 0.34, "RPBE": 1.04, "ωB97M-V": 0.2}, {"member": "LaF₃(0001)", "note": "One of its states wasn't found as a sound minimum, though it may have one."}, {"member": "LiF(100)", "note": "One of its states wasn't found as a sound minimum, though it may have one."}, {"member": "MgF₂(110)", "note": "One of its states wasn't found as a sound minimum, though it may have one."}, {"member": "ScF₃(100) at its fivefold site", "note": "[Sc with 1 NMe₃] + NMe₃ → [Sc with 2 NMe₃]. With 2 NMe₃, the Sc atom has moved 4.0 Å from its site, and is already partly removed. In r²SCAN+rVV10 the last NMe₃'s uptake costs energy. Only forms that hold it on this Sc atom were counted, so that state may be a forced one, whose energy includes the cost of opening the site, or a lower form was missed. The bonds that tie the atom to the surface fall from 5 to 3. NMe₃ is trimethylamine. By a learned potential, the surface with 2 NMe₃ on its Sc atom is metastable by about 2.1 eV. Its own record lists a doubt.", "r²SCAN+rVV10": 0.34, "HSE06-D3(BJ)": 0.96, "rev-vdW-DF2": 0.71, "RPBE": 2.22, "ωB97M-V": 0.49}, {"member": "SnF₄(001)", "note": "[Sn with 1 NMe₃] + NMe₃ → [Sn with 2 NMe₃]. With 2 NMe₃, the Sn atom has moved 3.6 Å from its site, and is already partly removed. In r²SCAN+rVV10 the last NMe₃'s uptake costs energy. Only forms that hold it on this Sn atom were counted, so that state may be a forced one, whose energy includes the cost of opening the site, or a lower form was missed. The bonds that tie the atom to the surface fall from 5 to 2. NMe₃ is trimethylamine. By a learned potential, the surface with 2 NMe₃ on its Sn atom is metastable by about 1.1 eV.", "r²SCAN+rVV10": 0.44, "HSE06-D3(BJ)": 0.28, "rev-vdW-DF2": 0.3, "ωB97M-V": 0.4}, {"member": "ZnF₂(110)", "note": "[Zn with 1 NMe₃] + NMe₃ → [Zn with 2 NMe₃]. With 2 NMe₃, the Zn atom has moved 3.6 Å from its site, and is already partly removed. In r²SCAN+rVV10 the last NMe₃'s uptake costs energy. Only forms that hold it on this Zn atom were counted, so that state may be a forced one, whose energy includes the cost of opening the site, or a lower form was missed. The bonds that tie the atom to the surface fall from 5 to 3. NMe₃ is trimethylamine. By a learned potential, the surface with 2 NMe₃ on its Zn atom is metastable by about 1.9 eV.", "r²SCAN+rVV10": 0.34, "HSE06-D3(BJ)": 0.29, "rev-vdW-DF2": 0.19, "RPBE": 0.45, "ωB97M-V": 0.29}, {"member": "fluorinated bixbyite In₂O₃(111), with 3.4 F per nm²", "note": "One of its states wasn't found as a sound minimum, though it may have one."}, {"member": "fluorinated monoclinic HfO₂(-111), with 18.3 F per nm²", "note": "[Hf with 1 NMe₃] + NMe₃ → [Hf with 2 NMe₃]. It starts from a rebuilt surface, 1.19 eV below the prepared one in r²SCAN+rVV10, in which the Hf atom has already come out onto the surface, 6.3 Å from its site, and has 6 F as neighbours. An O and an F have also traded sites 8 Å from that atom, which gives 0.2 eV of that gain. With 1 NMe₃, 1 of the surface's own O has changed site. That state's energy includes this, on which the methods can differ much. With 2 NMe₃, 1 of the surface's own O has changed site. That state's energy includes this, on which the methods can differ much. NMe₃ is trimethylamine. The whole face can rebuild to a lower form. Its own record lists a doubt.", "r²SCAN+rVV10": -1.4, "HSE06-D3(BJ)": -1.27, "rev-vdW-DF2": -1.12, "RPBE": 0.03, "ωB97M-V": -1.36}, {"member": "fluorinated monoclinic ZrO₂(-111), with 18.0 F per nm²", "note": "One of its states wasn't found as a sound minimum, though it may have one."}, {"member": "fluorinated rutile SnO₂(110), with 9.3 F per nm²", "note": "One of its states wasn't found as a sound minimum, though it may have one."}, {"member": "fluorinated wurtzite ZnO(10-10), with 11.9 F per nm²", "note": "[Zn with 1 NMe₃] + NMe₃ → [Zn with 2 NMe₃]. With 1 NMe₃, 1 of the surface's own O has changed site. That state's energy includes this, on which the methods can differ much. With 1 NMe₃, the Zn atom has moved 4.7 Å from its site, and is already partly removed. With 2 NMe₃, 1 of the surface's own O has changed site. That state's energy includes this, on which the methods can differ much. With 2 NMe₃, the Zn atom has moved 3.8 Å from its site, and is already partly removed. NMe₃ is trimethylamine. By a learned potential, the surface with 2 NMe₃ on its Zn atom is metastable by about 0.9 eV. The whole face can rebuild to a lower form.", "r²SCAN+rVV10": -0.79, "HSE06-D3(BJ)": -0.65, "rev-vdW-DF2": -0.65, "RPBE": 0.48, "ωB97M-V": -0.77}, {"member": "fluorinated α-Al₂O₃(0001), with 10.2 F per nm²", "note": "[Al with 1 NMe₃] + NMe₃ → [Al with 2 NMe₃]. It starts from a rebuilt surface, 0.97 eV below the prepared one in r²SCAN+rVV10, in which the Al atom has moved 5.5 Å and has 3 F and 3 O as neighbours. With 1 NMe₃, 1 of the surface's own F has gone to a new site, and that state's energy includes this, on which the methods can differ much. With 2 NMe₃, the Al atom has moved 3.7 Å from its place in the rebuilt surface, and is already partly removed. NMe₃ is trimethylamine. By a learned potential, the surface with 2 NMe₃ on its Al atom is metastable by about 2.1 eV. Its own record lists a doubt.", "r²SCAN+rVV10": -0.33, "HSE06-D3(BJ)": -0.33, "rev-vdW-DF2": -0.32, "RPBE": 0.16, "ωB97M-V": -0.4}, {"member": "fluorinated α-Al₂O₃(0001), with 15.3 F per nm²", "note": "One of its states wasn't found as a sound minimum, though it may have one."}, {"member": "fluorinated β-Ga₂O₃(010), with 11.6 F per nm²", "note": "One of its states wasn't found as a sound minimum, though it may have one."}, {"member": "α-AlF₃(01-12) at its fivefold site", "note": "[Al with 1 NMe₃] + NMe₃ → [Al with 2 NMe₃]. With 2 NMe₃, the Al atom has moved 4.8 Å from its site, and is already partly removed. In r²SCAN+rVV10 the last NMe₃'s uptake costs energy. Only forms that hold it on this Al atom were counted, so that state may be a forced one, whose energy includes the cost of opening the site, or a lower form was missed. The bonds that tie the atom to the surface fall from 5 to 2. NMe₃ is trimethylamine. By a learned potential, the surface with 2 NMe₃ on its Al atom is metastable by about 3.2 eV.", "r²SCAN+rVV10": 1.33, "HSE06-D3(BJ)": 1.22, "rev-vdW-DF2": 0.97, "RPBE": 0.77, "ωB97M-V": 1.24}, {"member": "α-AlF₃(01-12) at its sixfold site", "note": "[Al with 1 NMe₃] + NMe₃ → [Al with 2 NMe₃]. With 1 NMe₃, 1 of the surface's own F has gone to a new site, and that state's energy includes this, on which the methods can differ much. With 2 NMe₃, the Al atom has moved 3.4 Å from its site, and is already partly removed. In r²SCAN+rVV10 the last NMe₃'s uptake costs energy. Only forms that hold it on this Al atom were counted, so that state may be a forced one, whose energy includes the cost of opening the site, or a lower form was missed. The bonds that tie the atom to the surface fall from 5 to 3. NMe₃ is trimethylamine. By a learned potential, the surface with 2 NMe₃ on its Al atom is metastable by about 2.2 eV.", "r²SCAN+rVV10": 0.35, "rev-vdW-DF2": 0.19, "RPBE": 0.46, "ωB97M-V": 0.25}, {"member": "α-AlF₃(01-12) with one added AlF₃ unit", "note": "[Al with 1 NMe₃] + NMe₃ → [Al with 2 NMe₃]. With 2 NMe₃, 1 of the surface's own F has gone to a new site, and that state's energy includes this, on which the methods can differ much. NMe₃ is trimethylamine. By a learned potential, the surface with 2 NMe₃ on its Al atom is metastable by about 0.9 eV.", "r²SCAN+rVV10": -1.26, "HSE06-D3(BJ)": -1.04, "rev-vdW-DF2": -1.02, "RPBE": 0.21, "ωB97M-V": -1.29}, {"member": "β-ZrF₄(100)", "note": "One of its states wasn't found as a sound minimum, though it may have one."}, {"member": "β-ZrF₄(100) with one added ZrF₄ unit", "note": "[Zr with 1 NMe₃] + NMe₃ → [Zr with 2 NMe₃]. It starts from a rebuilt surface, 0.06 eV below the prepared one in r²SCAN+rVV10, in which the Zr atom has 6 F as neighbours. HSE06-D3(BJ), rev-vdW-DF2 and above all RPBE put the prepared surface below the rebuilt one, which shifts their values wherever only one side is rebuilt. With 2 NMe₃, the Zr atom has moved 3.2 Å from its place in the rebuilt surface. NMe₃ is trimethylamine.", "r²SCAN+rVV10": -1.18, "HSE06-D3(BJ)": -1.03, "rev-vdW-DF2": -1.0, "RPBE": 0.01, "ωB97M-V": -1.19}]}, {"quantity": "the energy for the atom to leave with its ligands, in eV", "methods_and_checks": ["A model of a step in thermal atomic layer etching. Materials and reagents are varied systematically, so this pair needn't be a known or workable etch. Each value is the energy of its equation's right side less the left, so a large positive one is a very unfavourable step. What isn't in square brackets is a gas. Each gas is the one written molecule, though some would condense or form dimers, as those of Al and Ga do strongly. Plane-wave PAW DFT, with no zero-point terms. Learned potentials proposed the structures, r²SCAN+rVV10 converged them, and any other method is a single point on those. RPBE has no dispersion term, so can put a state that dispersion binds, as it does a large adsorbed molecule, far too high. This sort of step hasn't been checked against measurements on surfaces. With two or more ligands on the atom, one search alone can miss a far lower form. "], "members": [{"member": "GaF₃(01-12) at its fivefold site", "note": "[Ga with 2 NMe₃] → [vacancy] + GaF₃(NMe₃)₂. With 2 NMe₃, the Ga atom has moved 4.8 Å from its site, and is already partly removed. In r²SCAN+rVV10 the last NMe₃'s uptake costs energy. Only forms that hold it on this Ga atom were counted, so that state may be a forced one, whose energy includes the cost of opening the site, or a lower form was missed. The bonds that tie the atom to the surface fall from 5 to 2. By a learned potential, the surface with 2 NMe₃ on its Ga atom is metastable by about 2.6 eV. In r²SCAN+rVV10 the vacancy can heal by 1.1 eV.", "r²SCAN+rVV10": 2.97, "HSE06-D3(BJ)": 2.74, "rev-vdW-DF2": 2.48, "RPBE": 0.99, "ωB97M-V": 2.94}, {"member": "InF₃(01-12)", "note": "[In with 2 NMe₃] → [vacancy] + InF₃(NMe₃)₂. With 2 NMe₃, the In atom has moved 4.3 Å from its site, and is already partly removed. By a learned potential, the surface with 2 NMe₃ on its In atom is metastable by about 1.5 eV.", "r²SCAN+rVV10": 2.66, "HSE06-D3(BJ)": 2.2, "rev-vdW-DF2": 1.82, "RPBE": -0.2, "ωB97M-V": 2.55}, {"member": "LaF₃(0001)", "note": "One of its states wasn't found as a sound minimum, though it may have one."}, {"member": "LiF(100)", "note": "One of its states wasn't found as a sound minimum, though it may have one."}, {"member": "MgF₂(110)", "note": "One of its states wasn't found as a sound minimum, though it may have one."}, {"member": "ScF₃(100) at its fivefold site", "note": "[Sc with 2 NMe₃] → [vacancy] + ScF₃(NMe₃)₂. With 2 NMe₃, the Sc atom has moved 4.0 Å from its site, and is already partly removed. In r²SCAN+rVV10 the last NMe₃'s uptake costs energy. Only forms that hold it on this Sc atom were counted, so that state may be a forced one, whose energy includes the cost of opening the site, or a lower form was missed. The bonds that tie the atom to the surface fall from 5 to 3. By a learned potential, the surface with 2 NMe₃ on its Sc atom is metastable by about 2.1 eV. In r²SCAN+rVV10 the vacancy can heal by 0.5 eV. Its own record lists a doubt.", "r²SCAN+rVV10": 3.51, "HSE06-D3(BJ)": 3.48, "rev-vdW-DF2": 2.9, "RPBE": 1.05, "ωB97M-V": 3.48}, {"member": "SnF₄(001)", "note": "[Sn with 2 NMe₃] → [vacancy] + SnF₄(NMe₃)₂. With 2 NMe₃, the Sn atom has moved 3.6 Å from its site, and is already partly removed. In r²SCAN+rVV10 the last NMe₃'s uptake costs energy. Only forms that hold it on this Sn atom were counted, so that state may be a forced one, whose energy includes the cost of opening the site, or a lower form was missed. The bonds that tie the atom to the surface fall from 5 to 2. By a learned potential, the surface with 2 NMe₃ on its Sn atom is metastable by about 1.1 eV.", "r²SCAN+rVV10": 2.98, "HSE06-D3(BJ)": 2.7, "rev-vdW-DF2": 2.29, "ωB97M-V": 2.87}, {"member": "ZnF₂(110)", "note": "[Zn with 2 NMe₃] → [vacancy] + ZnF₂(NMe₃)₂. With 2 NMe₃, the Zn atom has moved 3.6 Å from its site, and is already partly removed. In r²SCAN+rVV10 the last NMe₃'s uptake costs energy. Only forms that hold it on this Zn atom were counted, so that state may be a forced one, whose energy includes the cost of opening the site, or a lower form was missed. The bonds that tie the atom to the surface fall from 5 to 3. By a learned potential, the surface with 2 NMe₃ on its Zn atom is metastable by about 1.9 eV. In r²SCAN+rVV10 the vacancy can heal by 0.7 eV.", "r²SCAN+rVV10": 3.22, "HSE06-D3(BJ)": 2.84, "rev-vdW-DF2": 2.56, "RPBE": 0.74, "ωB97M-V": 3.15}, {"member": "fluorinated bixbyite In₂O₃(111), with 3.4 F per nm²", "note": "One of its states wasn't found as a sound minimum, though it may have one."}, {"member": "fluorinated monoclinic HfO₂(-111), with 18.3 F per nm²", "note": "[Hf with 2 NMe₃] → [vacancy] + HfF₄(NMe₃)₂. It starts from a rebuilt surface, 1.19 eV below the prepared one in r²SCAN+rVV10, in which the Hf atom has already come out onto the surface, 6.3 Å from its site, and has 6 F as neighbours. An O and an F have also traded sites 8 Å from that atom, which gives 0.2 eV of that gain. With 2 NMe₃, 1 of the surface's own O has changed site. That state's energy includes this, on which the methods can differ much. The whole face can rebuild to a lower form. Its own record lists a doubt.", "r²SCAN+rVV10": 3.63, "HSE06-D3(BJ)": 3.43, "rev-vdW-DF2": 2.73, "RPBE": 0.08, "ωB97M-V": 3.71}, {"member": "fluorinated monoclinic ZrO₂(-111), with 18.0 F per nm²", "note": "One of its states wasn't found as a sound minimum, though it may have one."}, {"member": "fluorinated rutile SnO₂(110), with 9.3 F per nm²", "note": "One of its states wasn't found as a sound minimum, though it may have one."}, {"member": "fluorinated wurtzite ZnO(10-10), with 11.9 F per nm²", "note": "[Zn with 2 NMe₃] → [vacancy] + ZnF₂(NMe₃)₂. With 2 NMe₃, 1 of the surface's own O has changed site. That state's energy includes this, on which the methods can differ much. With 2 NMe₃, the Zn atom has moved 3.8 Å from its site, and is already partly removed. Around the vacancy, 1 of the surface's own O has changed site. That state's energy includes this, on which the methods can differ much. By a learned potential, the surface with 2 NMe₃ on its Zn atom is metastable by about 0.9 eV. The whole face can rebuild to a lower form.", "r²SCAN+rVV10": 3.19, "HSE06-D3(BJ)": 2.75, "rev-vdW-DF2": 2.42, "RPBE": 0.09, "ωB97M-V": 3.14}, {"member": "fluorinated α-Al₂O₃(0001), with 10.2 F per nm²", "note": "[Al with 2 NMe₃] → [vacancy] + AlF₃(NMe₃)₂. It starts from a rebuilt surface, 0.97 eV below the prepared one in r²SCAN+rVV10, in which the Al atom has moved 5.5 Å and has 3 F and 3 O as neighbours. With 2 NMe₃, the Al atom has moved 3.7 Å from its place in the rebuilt surface, and is already partly removed. By a learned potential, the surface with 2 NMe₃ on its Al atom is metastable by about 2.1 eV. Its own record lists a doubt.", "r²SCAN+rVV10": 3.2, "HSE06-D3(BJ)": 3.28, "rev-vdW-DF2": 2.86, "RPBE": 1.45, "ωB97M-V": 3.23}, {"member": "fluorinated α-Al₂O₃(0001), with 15.3 F per nm²", "note": "One of its states wasn't found as a sound minimum, though it may have one."}, {"member": "fluorinated β-Ga₂O₃(010), with 11.6 F per nm²", "note": "One of its states wasn't found as a sound minimum, though it may have one."}, {"member": "α-AlF₃(01-12) at its fivefold site", "note": "[Al with 2 NMe₃] → [vacancy] + AlF₃(NMe₃)₂. With 2 NMe₃, the Al atom has moved 4.8 Å from its site, and is already partly removed. In r²SCAN+rVV10 the last NMe₃'s uptake costs energy. Only forms that hold it on this Al atom were counted, so that state may be a forced one, whose energy includes the cost of opening the site, or a lower form was missed. The bonds that tie the atom to the surface fall from 5 to 2. By a learned potential, the surface with 2 NMe₃ on its Al atom is metastable by about 3.2 eV. In r²SCAN+rVV10 the vacancy can heal by 0.7 eV.", "r²SCAN+rVV10": 3.05, "HSE06-D3(BJ)": 2.79, "rev-vdW-DF2": 2.58, "RPBE": 0.95, "ωB97M-V": 3.01}, {"member": "α-AlF₃(01-12) at its sixfold site", "note": "[Al with 2 NMe₃] → [vacancy] + AlF₃(NMe₃)₂. With 2 NMe₃, the Al atom has moved 3.4 Å from its site, and is already partly removed. In r²SCAN+rVV10 the last NMe₃'s uptake costs energy. Only forms that hold it on this Al atom were counted, so that state may be a forced one, whose energy includes the cost of opening the site, or a lower form was missed. The bonds that tie the atom to the surface fall from 5 to 3. By a learned potential, the surface with 2 NMe₃ on its Al atom is metastable by about 2.2 eV. In r²SCAN+rVV10 the vacancy can heal by 0.8 eV.", "r²SCAN+rVV10": 3.92, "HSE06-D3(BJ)": 3.6, "rev-vdW-DF2": 3.29, "RPBE": 1.33, "ωB97M-V": 3.88}, {"member": "α-AlF₃(01-12) with one added AlF₃ unit", "note": "[Al with 2 NMe₃] → [vacancy] + AlF₃(NMe₃)₂. With 2 NMe₃, 1 of the surface's own F has gone to a new site, and that state's energy includes this, on which the methods can differ much. By a learned potential, the surface with 2 NMe₃ on its Al atom is metastable by about 0.9 eV.", "r²SCAN+rVV10": 2.79, "HSE06-D3(BJ)": 2.51, "rev-vdW-DF2": 2.31, "RPBE": 0.52, "ωB97M-V": 2.76}, {"member": "β-ZrF₄(100)", "note": "One of its states wasn't found as a sound minimum, though it may have one."}, {"member": "β-ZrF₄(100) with one added ZrF₄ unit", "note": "[Zr with 2 NMe₃] → [vacancy] + ZrF₄(NMe₃)₂. It starts from a rebuilt surface, 0.06 eV below the prepared one in r²SCAN+rVV10, in which the Zr atom has 6 F as neighbours. HSE06-D3(BJ), rev-vdW-DF2 and above all RPBE put the prepared surface below the rebuilt one, which shifts their values wherever only one side is rebuilt. With 2 NMe₃, the Zr atom has moved 3.2 Å from its place in the rebuilt surface.", "r²SCAN+rVV10": 2.57, "HSE06-D3(BJ)": 2.16, "rev-vdW-DF2": 1.82, "RPBE": -0.47, "ωB97M-V": 2.57}]}, {"quantity": "the energy of the whole removal from this site, in eV", "methods_and_checks": ["A model of a step in thermal atomic layer etching. Materials and reagents are varied systematically, so this pair needn't be a known or workable etch. Each value is the energy of its equation's right side less the left, so a large positive one is a very unfavourable step. What isn't in square brackets is a gas. Each gas is the one written molecule, though some would condense or form dimers, as those of Al and Ga do strongly. Plane-wave PAW DFT, with no zero-point terms. Learned potentials proposed the structures, r²SCAN+rVV10 converged them, and any other method is a single point on those. RPBE has no dispersion term, so can put a state that dispersion binds, as it does a large adsorbed molecule, far too high. This sort of step hasn't been checked against measurements on surfaces. With two or more ligands on the atom, one search alone can miss a far lower form. "], "members": [{"member": "GaF₃(01-12) at its fivefold site", "note": "[surface] + 2 NMe₃ → [vacancy] + GaF₃(NMe₃)₂. In r²SCAN+rVV10 the vacancy can heal by 1.1 eV.", "r²SCAN+rVV10": 1.56, "HSE06-D3(BJ)": 1.38, "rev-vdW-DF2": 0.97, "RPBE": 0.51, "ωB97M-V": 1.48}, {"member": "InF₃(01-12)", "note": "[surface] + 2 NMe₃ → [vacancy] + InF₃(NMe₃)₂.", "r²SCAN+rVV10": 1.62, "HSE06-D3(BJ)": 1.49, "rev-vdW-DF2": 1.02, "ωB97M-V": 1.54}, {"member": "LaF₃(0001)", "note": "[surface] + 2 NMe₃ → [vacancy] + LaF₃(NMe₃)₂.", "r²SCAN+rVV10": 4.22, "HSE06-D3(BJ)": 3.85, "rev-vdW-DF2": 3.4, "RPBE": 1.85, "ωB97M-V": 4.39}, {"member": "LiF(100)", "note": "[surface] + 2 NMe₃ → [vacancy] + LiF(NMe₃)₂.", "r²SCAN+rVV10": 2.5, "HSE06-D3(BJ)": 2.55, "rev-vdW-DF2": 2.25, "RPBE": 2.06, "ωB97M-V": 2.42}, {"member": "MgF₂(110)", "note": "[surface] + 2 NMe₃ → [vacancy] + MgF₂(NMe₃)₂. In r²SCAN+rVV10 the vacancy can heal by 1.0 eV.", "r²SCAN+rVV10": 3.63, "HSE06-D3(BJ)": 3.5, "rev-vdW-DF2": 3.14, "RPBE": 2.72, "ωB97M-V": 3.46}, {"member": "ScF₃(100) at its fivefold site", "note": "[surface] + 2 NMe₃ → [vacancy] + ScF₃(NMe₃)₂. In r²SCAN+rVV10 the vacancy can heal by 0.5 eV. Its own record lists a doubt.", "r²SCAN+rVV10": 2.06, "HSE06-D3(BJ)": 2.74, "rev-vdW-DF2": 2.09, "RPBE": 2.72, "ωB97M-V": 2.15}, {"member": "SnF₄(001)", "note": "[surface] + 2 NMe₃ → [vacancy] + SnF₄(NMe₃)₂.", "r²SCAN+rVV10": 1.49, "HSE06-D3(BJ)": 1.37, "rev-vdW-DF2": 0.64, "RPBE": -0.03, "ωB97M-V": 1.37}, {"member": "ZnF₂(110)", "note": "[surface] + 2 NMe₃ → [vacancy] + ZnF₂(NMe₃)₂. In r²SCAN+rVV10 the vacancy can heal by 0.7 eV.", "r²SCAN+rVV10": 1.81, "HSE06-D3(BJ)": 1.6, "rev-vdW-DF2": 1.25, "RPBE": 0.78, "ωB97M-V": 1.73}, {"member": "fluorinated bixbyite In₂O₃(111), with 3.4 F per nm²", "note": "[surface] + 2 NMe₃ → [vacancy] + InF₃(NMe₃)₂.", "r²SCAN+rVV10": 3.42, "HSE06-D3(BJ)": 3.25, "rev-vdW-DF2": 2.71, "RPBE": 1.98, "ωB97M-V": 3.55}, {"member": "fluorinated monoclinic HfO₂(-111), with 18.3 F per nm²", "note": "[surface] + 2 NMe₃ → [vacancy] + HfF₄(NMe₃)₂. It starts from a rebuilt surface, 1.19 eV below the prepared one in r²SCAN+rVV10, in which the Hf atom has already come out onto the surface, 6.3 Å from its site, and has 6 F as neighbours. An O and an F have also traded sites 8 Å from that atom, which gives 0.2 eV of that gain. The whole face can rebuild to a lower form. Its own record lists a doubt.", "r²SCAN+rVV10": 0.46, "HSE06-D3(BJ)": 0.57, "rev-vdW-DF2": 0.25, "RPBE": 0.17, "ωB97M-V": 0.56}, {"member": "fluorinated monoclinic ZrO₂(-111), with 18.0 F per nm²", "note": "[surface] + 2 NMe₃ → [vacancy] + ZrF₄(NMe₃)₂. It starts from a rebuilt surface, 0.85 eV below the prepared one in r²SCAN+rVV10, in which the Zr atom has already come out onto the surface, 6.4 Å from its site, and has 6 F as neighbours. An O and an F have also traded sites 8 Å from that atom, which gives 0.2 eV of that gain. The whole face can rebuild to a lower form. Its own record lists a doubt.", "r²SCAN+rVV10": 0.43, "HSE06-D3(BJ)": 0.51, "rev-vdW-DF2": 0.22, "RPBE": 0.09, "ωB97M-V": 0.5}, {"member": "fluorinated rutile SnO₂(110), with 9.3 F per nm²", "note": "[surface] + 2 NMe₃ → [vacancy] + SnF₄(NMe₃)₂. Its own record lists a doubt.", "r²SCAN+rVV10": 2.89, "HSE06-D3(BJ)": 3.06, "rev-vdW-DF2": 2.05, "RPBE": 1.17, "ωB97M-V": 3.05}, {"member": "fluorinated wurtzite ZnO(10-10), with 11.9 F per nm²", "note": "[surface] + 2 NMe₃ → [vacancy] + ZnF₂(NMe₃)₂. Around the vacancy, 1 of the surface's own O has changed site. That state's energy includes this, on which the methods can differ much. The whole face can rebuild to a lower form.", "r²SCAN+rVV10": 0.54, "HSE06-D3(BJ)": 0.61, "rev-vdW-DF2": 0.37, "RPBE": 0.37, "ωB97M-V": 0.55}, {"member": "fluorinated α-Al₂O₃(0001), with 10.2 F per nm²", "note": "[surface] + 2 NMe₃ → [vacancy] + AlF₃(NMe₃)₂. It starts from a rebuilt surface, 0.97 eV below the prepared one in r²SCAN+rVV10, in which the Al atom has moved 5.5 Å and has 3 F and 3 O as neighbours. Its own record lists a doubt.", "r²SCAN+rVV10": 1.24, "HSE06-D3(BJ)": 1.35, "rev-vdW-DF2": 1.08, "RPBE": 0.98, "ωB97M-V": 1.19}, {"member": "fluorinated α-Al₂O₃(0001), with 15.3 F per nm²", "note": "[surface] + 2 NMe₃ → [vacancy] + AlF₃(NMe₃)₂. Its own record lists a doubt.", "r²SCAN+rVV10": 1.64, "rev-vdW-DF2": 1.2, "RPBE": 0.56, "ωB97M-V": 1.56}, {"member": "fluorinated β-Ga₂O₃(010), with 11.6 F per nm²", "note": "[surface] + 2 NMe₃ → [vacancy] + GaF₃(NMe₃)₂. In r²SCAN+rVV10 the vacancy can heal by 1.2 eV. The whole face can rebuild to a lower form.", "r²SCAN+rVV10": 1.77, "HSE06-D3(BJ)": 1.5, "rev-vdW-DF2": 1.22, "RPBE": 0.44, "ωB97M-V": 1.83}, {"member": "α-AlF₃(01-12) at its fivefold site", "note": "[surface] + 2 NMe₃ → [vacancy] + AlF₃(NMe₃)₂. In r²SCAN+rVV10 the vacancy can heal by 0.7 eV.", "r²SCAN+rVV10": 2.48, "HSE06-D3(BJ)": 2.3, "rev-vdW-DF2": 1.95, "RPBE": 1.35, "ωB97M-V": 2.35}, {"member": "α-AlF₃(01-12) at its sixfold site", "note": "[surface] + 2 NMe₃ → [vacancy] + AlF₃(NMe₃)₂. In r²SCAN+rVV10 the vacancy can heal by 0.8 eV.", "r²SCAN+rVV10": 2.54, "HSE06-D3(BJ)": 2.37, "rev-vdW-DF2": 2.01, "RPBE": 1.43, "ωB97M-V": 2.41}, {"member": "α-AlF₃(01-12) with one added AlF₃ unit", "note": "[surface] + 2 NMe₃ → [vacancy] + AlF₃(NMe₃)₂.", "r²SCAN+rVV10": 0.3, "HSE06-D3(BJ)": 0.26, "rev-vdW-DF2": 0.04, "RPBE": -0.07, "ωB97M-V": 0.21}, {"member": "β-ZrF₄(100)", "note": "[surface] + 2 NMe₃ → [vacancy] + ZrF₄(NMe₃)₂.", "r²SCAN+rVV10": 1.23, "HSE06-D3(BJ)": 1.14, "rev-vdW-DF2": 0.69, "RPBE": -0.15, "ωB97M-V": 1.28}, {"member": "β-ZrF₄(100) with one added ZrF₄ unit", "note": "[surface] + 2 NMe₃ → [vacancy] + ZrF₄(NMe₃)₂. It starts from a rebuilt surface, 0.06 eV below the prepared one in r²SCAN+rVV10, in which the Zr atom has 6 F as neighbours. HSE06-D3(BJ), rev-vdW-DF2 and above all RPBE put the prepared surface below the rebuilt one, which shifts their values wherever only one side is rebuilt.", "r²SCAN+rVV10": -0.12, "ωB97M-V": -0.09}]}, {"quantity": "the energy of the whole removal from the bulk crystal, in eV", "methods_and_checks": ["A model of a step in thermal atomic layer etching. Materials and reagents are varied systematically, so this pair needn't be a known or workable etch. Each value is the energy of its equation's right side less the left, so a large positive one is a very unfavourable step. What isn't in square brackets is a gas. Each gas is the one written molecule, though some would condense or form dimers, as those of Al and Ga do strongly. Plane-wave PAW DFT, with no zero-point terms. Learned potentials proposed the structures, r²SCAN+rVV10 converged them, and any other method is a single point on those. RPBE has no dispersion term, so can put a state that dispersion binds, as it does a large adsorbed molecule, far too high. This sort of step hasn't been checked against measurements on surfaces. With two or more ligands on the atom, one search alone can miss a far lower form. "], "members": [{"member": "GaF₃(01-12) at its fivefold site", "note": "[Ga's share of the crystal] + 2 NMe₃ → GaF₃(NMe₃)₂. It doesn't depend on the face.", "r²SCAN+rVV10": -0.27, "HSE06-D3(BJ)": -0.32, "rev-vdW-DF2": -0.55, "RPBE": -0.63, "ωB97M-V": -0.32}, {"member": "InF₃(01-12)", "note": "[In's share of the crystal] + 2 NMe₃ → InF₃(NMe₃)₂. It doesn't depend on the face.", "r²SCAN+rVV10": 0.43, "HSE06-D3(BJ)": 0.41, "rev-vdW-DF2": 0.11, "RPBE": 0.05, "ωB97M-V": 0.38}, {"member": "LaF₃(0001)", "note": "[La's share of the crystal] + 2 NMe₃ → LaF₃(NMe₃)₂. It doesn't depend on the face.", "r²SCAN+rVV10": 2.49, "HSE06-D3(BJ)": 2.39, "rev-vdW-DF2": 2.01, "RPBE": 1.19, "ωB97M-V": 2.62}, {"member": "LiF(100)", "note": "[Li's share of the crystal] + 2 NMe₃ → LiF(NMe₃)₂. It doesn't depend on the face.", "r²SCAN+rVV10": 1.34, "HSE06-D3(BJ)": 1.44, "rev-vdW-DF2": 1.19, "RPBE": 1.14, "ωB97M-V": 1.28}, {"member": "MgF₂(110)", "note": "[Mg's share of the crystal] + 2 NMe₃ → MgF₂(NMe₃)₂. It doesn't depend on the face.", "r²SCAN+rVV10": 1.8, "HSE06-D3(BJ)": 1.78, "rev-vdW-DF2": 1.53, "RPBE": 1.39, "ωB97M-V": 1.69}, {"member": "ScF₃(100) at its fivefold site", "note": "[Sc's share of the crystal] + 2 NMe₃ → ScF₃(NMe₃)₂. It doesn't depend on the face. Its own record lists a doubt.", "r²SCAN+rVV10": 0.78, "HSE06-D3(BJ)": 0.91, "rev-vdW-DF2": 0.58, "RPBE": 0.63, "ωB97M-V": 0.85}, {"member": "SnF₄(001)", "note": "[Sn's share of the crystal] + 2 NMe₃ → SnF₄(NMe₃)₂. It doesn't depend on the face.", "r²SCAN+rVV10": -0.94, "HSE06-D3(BJ)": -0.93, "rev-vdW-DF2": -1.17, "RPBE": -1.21, "ωB97M-V": -0.97}, {"member": "ZnF₂(110)", "note": "[Zn's share of the crystal] + 2 NMe₃ → ZnF₂(NMe₃)₂. It doesn't depend on the face.", "r²SCAN+rVV10": 0.63, "rev-vdW-DF2": 0.32, "RPBE": 0.23, "ωB97M-V": 0.6}, {"member": "α-AlF₃(01-12) at its fivefold site", "note": "[Al's share of the crystal] + 2 NMe₃ → AlF₃(NMe₃)₂. It doesn't depend on the face.", "r²SCAN+rVV10": 0.21, "HSE06-D3(BJ)": 0.2, "rev-vdW-DF2": 0.02, "RPBE": -0.07, "ωB97M-V": 0.14}, {"member": "α-AlF₃(01-12) at its sixfold site", "note": "[Al's share of the crystal] + 2 NMe₃ → AlF₃(NMe₃)₂. It doesn't depend on the face.", "r²SCAN+rVV10": 0.21, "HSE06-D3(BJ)": 0.2, "rev-vdW-DF2": 0.02, "RPBE": -0.07, "ωB97M-V": 0.14}, {"member": "α-AlF₃(01-12) with one added AlF₃ unit", "note": "[Al's share of the crystal] + 2 NMe₃ → AlF₃(NMe₃)₂. It doesn't depend on the face.", "r²SCAN+rVV10": 0.21, "HSE06-D3(BJ)": 0.2, "rev-vdW-DF2": 0.02, "RPBE": -0.07, "ωB97M-V": 0.14}, {"member": "β-ZrF₄(100)", "note": "[Zr's share of the crystal] + 2 NMe₃ → ZrF₄(NMe₃)₂. It doesn't depend on the face.", "r²SCAN+rVV10": 0.37, "HSE06-D3(BJ)": 0.33, "rev-vdW-DF2": 0.01, "RPBE": -0.43, "ωB97M-V": 0.41}, {"member": "β-ZrF₄(100) with one added ZrF₄ unit", "note": "[Zr's share of the crystal] + 2 NMe₃ → ZrF₄(NMe₃)₂. It doesn't depend on the face.", "r²SCAN+rVV10": 0.37, "HSE06-D3(BJ)": 0.33, "rev-vdW-DF2": 0.01, "RPBE": -0.43, "ωB97M-V": 0.41}]}]}